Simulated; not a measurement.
{"series": "N₂ molecules in amorphous In–Zn oxide (In:Zn = 5:1)", "what_changes": "the site", "about": "These values are gathered from the members' own records, and the series may have further members that aren't given here. A pair of members is compared in the methods that have both. The methods disagree on it if two put it in opposite orders, each by more than any stated margin, and it's otherwise too close to tell if one is within that margin. Signs are counted likewise. A percentage is null where the mean size is within the margin. Agreement between methods doesn't show that they're right.", "quantities": [{"quantity": "the barrier of the lowest hop found at charge 0 (N₂ moves to another place), in eV", "methods_and_checks": ["Plane-wave PAW DFT in our DFT code, in periodic amorphous cells of about 72 metal atoms that a learned potential quenched and r²SCAN relaxed. r²SCAN found the structures, and the hybrids are single points there. DD-PBE0 has 1/ε∞ of exact exchange, and HISS is a double range-separated hybrid. Each site is an O that was chosen beside its cell's widest void. \"HSE06, relaxed\" is no single point, but has each structure converged again in HSE06. At each charge DFT relaxed starting structures about the site. Where a first round of those gave a form of the wanted sort, with an even number of electrons, a learned potential proposed more. The lowest form of that sort was taken, which needn't be the lowest in the cell. Where hops were searched, it then settled, step by step, into any lower minimum that it reaches with its charge kept, either over less than 0.2 eV or, if that minimum is no hop away, by a way no higher than its lowest hop. The film wasn't annealed about it. Only whole, neutral N₂ was searched. The first starts lay within about 3.5 Å of the chosen O, and were followed wherever they relaxed to. No dispersion correction was added, which would lower a molecule's energy in the film. Its turning and rattling are treated as harmonic vibrations, which is crude in a wide void. A hop moves the defect by over 1.5 Å, or changes which anions are bonded to each other. It keeps its charge all the way, and in r²SCAN has a barrier back of at least 0.15 eV. Ways on which the charge leaves for a band weren't aimed at, and don't count. A hop may only cross the void that it's in, and leaving that can take several times as much, so the lowest doesn't show how mobile it is. It starts beside its cell's widest void, so the barriers to leaving that are probably higher than those between narrower places. A hop's barrier is r²SCAN's highest saddle over the start, with no zero-point energy or correction for images. Where it has several, those within 0.1 eV of that one were tested too, and some lower ones, as where its prefactor is large. Its rate adds the waiting time over any of them that lengthens the wait by a quarter or more in some method. An untested one may still be the slowest. A rate is along that one way, and counts no time in any minimum but the start. A hop's end may fall further. A single hop may be undone, so these aren't the activation energies of diffusion. A hop is a site's lowest of its sort in r²SCAN, even where the defect would sooner ionise. A site has no value where none of that sort was converged, and may have none where its search suggests a lower one, so those that have one needn't be typical. Nor has it one in a method in which the hop is shallow, with a filled level at its start or a counted saddle over the conduction edge or within 0.3 eV of it. Of a site's hops that end with the same sort of bonds among anions, only the lowest counts, and none does where a lower way was left unjoined. At 14 sites of seven such defects in two compositions, r²SCAN's search was repeated with about twice the starts and paths. Two, of F and Cl in an O's place, found lower starts and hadn't ended. Of the others' 14 lowest barriers, eight stayed within 0.05 eV, and six fell, by 3 to 23%, so a lower hop is often missed. Converged again in cells four times as large, in r²SCAN at the lower cutoff, 13 barriers moved by 0.06 eV (root mean square; 4% of their mean), and one of them by about 20%. Another, which moves 26 atoms, didn't converge there. At the same structures, 94 r²SCAN barriers, none of them O₂'s, differed in VASP by 0.05 eV (root mean square; 4% of their mean), and the oxide ion's by 9%. Against the RPA at the same structures, 131 barriers of F, Cl, N₂ and the oxide ion differed by 8% in r²SCAN, 4% in HSE06, 5% in DD-PBE0 and 14% in HISS (root mean squares, over their mean of 1.3 eV). These defects' prefactors weren't tested, and nor was the harmonic approximation. We know of no measured barrier or rate that is surely this defect's, so these values are unchecked."], "members": [{"member": "cell 1, site 146", "r²SCAN": 0.5, "HSE06": 0.56, "DD-PBE0": 0.56, "HISS": 0.66, "HSE06, relaxed": 0.57}, {"member": "cell 2, site 143", "r²SCAN": 1.73, "HSE06": 1.77, "DD-PBE0": 1.76, "HISS": 1.7, "HSE06, relaxed": 1.8}, {"member": "cell 3, site 105", "r²SCAN": 1.49, "HSE06": 1.31, "DD-PBE0": 1.32, "HISS": 1.2}, {"member": "cell 4, site 98", "r²SCAN": 2.01, "HSE06": 1.98, "DD-PBE0": 1.99, "HISS": 1.93, "HSE06, relaxed": 2.0}, {"member": "cell 5, site 156", "r²SCAN": 1.63, "HSE06": 1.41, "DD-PBE0": 1.43, "HISS": 1.16, "HSE06, relaxed": 1.51}, {"member": "cell 6, site 87", "r²SCAN": 3.08, "HSE06": 3.14, "DD-PBE0": 3.14, "HISS": 3.28, "HSE06, relaxed": 3.12}, {"member": "cell 7, site 72", "r²SCAN": 1.67, "HSE06": 1.68, "DD-PBE0": 1.69, "HISS": 1.82, "HSE06, relaxed": 1.64}], "agreement": {"margin": 0.05, "all methods": {"on_each_member's_sign": {"agree": 7, "disagree": 0}, "on_each_pair's_order": {"agree": 18, "disagree": 1, "too_close_to_tell": 2}}, "HSE06 against r²SCAN": {"on_each_member's_sign": {"agree": 7, "disagree": 0}, "on_each_pair's_order": {"agree": 20, "disagree": 0, "too_close_to_tell": 1}, "mean_difference": -0.0371, "mean_absolute_difference_as_percent_of_the_mean_size": 5.0, "mean_absolute_difference_in_changes_between_members_as_percent_of_their_mean_size": 15.7}, "DD-PBE0 against r²SCAN": {"on_each_member's_sign": {"agree": 7, "disagree": 0}, "on_each_pair's_order": {"agree": 20, "disagree": 0, "too_close_to_tell": 1}, "mean_difference": -0.0314, "mean_absolute_difference_as_percent_of_the_mean_size": 4.6, "mean_absolute_difference_in_changes_between_members_as_percent_of_their_mean_size": 14.5}, "HISS against r²SCAN": {"on_each_member's_sign": {"agree": 7, "disagree": 0}, "on_each_pair's_order": {"agree": 18, "disagree": 1, "too_close_to_tell": 2}, "mean_difference": -0.0514, "mean_absolute_difference_as_percent_of_the_mean_size": 11.4, "mean_absolute_difference_in_changes_between_members_as_percent_of_their_mean_size": 35.4}, "HSE06, relaxed against r²SCAN": {"on_each_member's_sign": {"agree": 6, "disagree": 0}, "on_each_pair's_order": {"agree": 14, "disagree": 0, "too_close_to_tell": 1}, "mean_difference": 0.00333, "mean_absolute_difference_as_percent_of_the_mean_size": 3.2, "mean_absolute_difference_in_changes_between_members_as_percent_of_their_mean_size": 9.2}}}, {"quantity": "the formation energy at charge 0, in eV", "methods_and_checks": ["Plane-wave PAW DFT in our DFT code, in periodic amorphous cells of about 72 metal atoms that a learned potential quenched and r²SCAN relaxed. r²SCAN found the structures, and the hybrids are single points there. DD-PBE0 has 1/ε∞ of exact exchange, and HISS is a double range-separated hybrid. Each site is an O that was chosen beside its cell's widest void. \"HSE06, relaxed\" is no single point, but has each structure converged again in HSE06. At each charge DFT relaxed starting structures about the site. Where a first round of those gave a form of the wanted sort, with an even number of electrons, a learned potential proposed more. The lowest form of that sort was taken, which needn't be the lowest in the cell. Where hops were searched, it then settled, step by step, into any lower minimum that it reaches with its charge kept, either over less than 0.2 eV or, if that minimum is no hop away, by a way no higher than its lowest hop. The film wasn't annealed about it. Only whole, neutral N₂ was searched. The first starts lay within about 3.5 Å of the chosen O, and were followed wherever they relaxed to. No dispersion correction was added, which would lower a molecule's energy in the film. Its turning and rattling are treated as harmonic vibrations, which is crude in a wide void. A formation energy counts from the free molecule at rest. A site that has no such form, as one that traps nothing, has no value. At 30 sites of ten such defects in three compositions, r²SCAN's search was repeated with up to twice the starts and other random shakes. Of their 55 forms, 51 kept their energy within 0.05 eV. The other four differed by 0.3 to 0.5 eV (20 to 35% of r²SCAN's mean gap), two each way, so a search can miss a lower form. In cells four times as large, relaxed again in r²SCAN at the lower cutoff and with no new search, 55 formation energies moved by 0.13 eV, and 39 levels by 0.12 (root mean squares; both about 9% of that gap). Those of charged added O, of two holes and of two trapped electrons moved by up to 0.5. At the same structures, 16 r²SCAN levels differed in VASP by 0.04 eV, and 47 formation energies by 0.08 (root mean squares; 3 and 6% of that gap). No energy or level of this defect in an amorphous film was compared with a measurement, so those and their trends with composition are unchecked."], "members": [{"member": "cell 1, site 146", "r²SCAN": 0.9, "HSE06": 1.24, "DD-PBE0": 1.23, "HISS": 1.09, "HSE06, relaxed": 1.24}, {"member": "cell 2, site 143", "r²SCAN": 0.4, "HSE06": 0.77, "DD-PBE0": 0.76, "HISS": 0.66, "HSE06, relaxed": 0.76}, {"member": "cell 3, site 105", "r²SCAN": 1.01, "HSE06": 1.43, "DD-PBE0": 1.41, "HISS": 1.26}, {"member": "cell 4, site 98", "r²SCAN": 0.87, "HSE06": 1.24, "DD-PBE0": 1.23, "HISS": 1.11, "HSE06, relaxed": 1.24}, {"member": "cell 5, site 156", "r²SCAN": 1.26, "HSE06": 1.61, "DD-PBE0": 1.59, "HISS": 1.45, "HSE06, relaxed": 1.53}, {"member": "cell 6, site 87", "r²SCAN": 0.93, "HSE06": 1.31, "DD-PBE0": 1.3, "HISS": 1.13, "HSE06, relaxed": 1.31}, {"member": "cell 7, site 72", "r²SCAN": 1.48, "HSE06": 1.89, "DD-PBE0": 1.87, "HISS": 1.77, "HSE06, relaxed": 1.89}], "agreement": {"margin": 0.05, "all methods": {"on_each_member's_sign": {"agree": 7, "disagree": 0}, "on_each_pair's_order": {"agree": 18, "disagree": 0, "too_close_to_tell": 3}}, "HSE06 against r²SCAN": {"on_each_member's_sign": {"agree": 7, "disagree": 0}, "on_each_pair's_order": {"agree": 19, "disagree": 0, "too_close_to_tell": 2}, "mean_difference": 0.377, "mean_absolute_difference_as_percent_of_the_mean_size": 38.5, "mean_absolute_difference_in_changes_between_members_as_percent_of_their_mean_size": 9.0}, "DD-PBE0 against r²SCAN": {"on_each_member's_sign": {"agree": 7, "disagree": 0}, "on_each_pair's_order": {"agree": 19, "disagree": 0, "too_close_to_tell": 2}, "mean_difference": 0.363, "mean_absolute_difference_as_percent_of_the_mean_size": 37.1, "mean_absolute_difference_in_changes_between_members_as_percent_of_their_mean_size": 8.2}, "HISS against r²SCAN": {"on_each_member's_sign": {"agree": 7, "disagree": 0}, "on_each_pair's_order": {"agree": 18, "disagree": 0, "too_close_to_tell": 3}, "mean_difference": 0.231, "mean_absolute_difference_as_percent_of_the_mean_size": 23.6, "mean_absolute_difference_in_changes_between_members_as_percent_of_their_mean_size": 11.9}, "HSE06, relaxed against r²SCAN": {"on_each_member's_sign": {"agree": 6, "disagree": 0}, "on_each_pair's_order": {"agree": 13, "disagree": 0, "too_close_to_tell": 2}, "mean_difference": 0.355, "mean_absolute_difference_as_percent_of_the_mean_size": 36.5, "mean_absolute_difference_in_changes_between_members_as_percent_of_their_mean_size": 12.6}}}]}